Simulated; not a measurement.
{"material": "Pm-3m YMg(100) on P-42₁m BaTe₃(001)", "family": "metals on semiconductors and insulators", "design": {"substrate": "BaTe3", "film": "YMg", "fit": 1}, "method": "One abrupt interface between two stoichiometric slabs in vacuum, at 0 K, with the film strained to the substrate. Indices are on the axes of each space group's standard setting. Each crystal was relaxed beforehand in r²SCAN+rVV10 in VASP. The learned potential PET-MAD ranked its faces and endings, and with D3 chose the arrangement, and but for magnetic metals and some other magnets set the film's thinning and inner displacements and each slab's far face, which DFT holds as they are. r²SCAN+rVV10 in our DFT code (PAW, 480 eV, dipole correction) relaxed up to 6 Å on each side of the interface, and the same atoms of each slab alone, for up to three pairs of endings. The values are those of the pair with the highest work of separation less the cost of its two cuts, which is the potential's less what the bare slabs gain in DFT. Band edges are those of the unstrained bulk crystals in HSE06, plus any spin–orbit shift from r²SCAN in VASP, lined up by the atoms' potentials in each slab's middle, and followed to the interface along any field there.", "check_against_measurements": {"summary": "The barriers were compared with published measurements on 249 pairs, whatever face was measured and with a pair's two barriers related by its measured gap, and were 0.45 eV off for electrons and 0.53 for holes (root mean square), with the largest misses on wide gaps. Their differences between two substrates under one metal beat predicting none, though for electrons only narrowly without the gaps of over 5 eV, but those between two metals on one substrate didn't: they were 0.44 eV off against 0.38, though 70% of those measured at 0.2 eV or more had the right sign. The works were compared with those of 62 pairs, mostly from liquid drops on ceramics or glass and then raised by 28% (the median by which the solid metals' calculated surface energies exceed their liquids' measured surface tensions), and were 0.76 J/m² too high on average, most of all on nitrides, SiC and diamond, and their differences were worse than predicting none (1.04 against 0.54 J/m²). The dipole is unchecked. Where two metals' barriers were calculated to differ by 0.65 eV or more, the measured difference was typically a third of that, so a ranking of metals is the calculation's, and may not hold in real contacts. The 25 electron barriers that were calculated at 0.6 eV or less, with 1.5 eV or more for holes, were 0.5 eV too low on average. About a fifth of the library was added after this comparison: most of its magnets, ordered alloys and semimetals, every crystal of over 24 atoms, and those with Pr, Nd or a noble gas. Eleven electron barriers with those metals, seven of them Cr's, were then 0.77 eV off, or 0.43 without Cr on BN, which was 2.2 eV too low. Three more were stopped unfinished.", "properties": {"electron barrier": {"bar": "missed, with an error in a change of substrate of 0.63 eV, against a bar of 0.40 and 1.31 for predicting no change", "least_change_taken_as_resolved": "0.65 eV"}, "hole barrier": {"bar": "missed, with an error in a change of substrate of 0.80 eV, against a bar of 0.40 and 1.71 for predicting no change", "least_change_taken_as_resolved": "0.8 eV"}}, "failed": {"a barrier's change between two metals on one substrate": "an error of 0.44 eV, against a bar of 0.40 and 0.38 for predicting no change", "work of separation": "an error in a change of 1.04 J/m², against a bar of 0.45 and 0.54 for predicting no change"}}, "known_limit": "Against measurements of liquid metals on crystals with a gap, this method's works of separation did worse than predicting no change. They are those of ideal, clean faces, and can be many times the measured ones, above all on diamond, SiC and nitrides.", "warnings": ["Nothing tests how far the two crystals would react in time, or whether this interface could be grown. Other faces, endings or oxygen contents can give very different values."], "caution": "Some of these results are doubtful; see the notes after them.", "substrate": {"formula": "BaTe3", "space_group": "P-42_1m", "lattice_lengths_A": [7.971, 7.971, 4.426], "face": "(001)", "cells_in_the_ending": 1, "outer_planes_before_relaxing": "Te₂, Te at 1.7 Å, Ba₂ at 2.2 Å, Te at 2.7 Å (the cut goes through a plane of Te₄, and leaves it partly filled, with Te₂)", "on_the_relaxed_bare_face": "each element's outermost atom lies at a depth of 0.0 Å for Te and 2.0 Å for Ba", "hse06_gap_eV": 1.38, "r2scan_rvv10_gap_without_spin_orbit_coupling_eV": 1.07, "spin_orbit_coupling_included": true, "bare_ionisation_energy_eV": 6.12, "bare_electron_affinity_eV": 4.74}, "film": {"formula": "YMg", "space_group": "Pm-3m", "lattice_lengths_A": [3.802, 3.802, 3.802], "face": "(100)", "cells_in_the_ending": 1, "outer_planes_before_relaxing": "Y, Mg at 1.9 Å", "on_the_relaxed_bare_face": "each element's outermost atom lies at a depth of 0.0 Å for Y and 1.8 Å for Mg", "note": "The lattice lengths are the unstrained crystal's, and the bare levels the strained film's.", "bare_work_function_eV": 3.03}, "fit": "9 cells of YMg(100) on 2 of BaTe₃(001), with [001] along [110], in 127.1 Å² and 152 atoms; the film is strained by −1.2% and −1.2% in the plane and +1.5% along its normal", "values": {"electron_barrier_eV": 0.31, "hole_barrier_eV": 1.07, "work_of_separation_J_per_m2": 2.77, "shortest_distance_across_A": 2.97, "interface_dipole_eV": -2.02}, "standard_errors": {}, "definitions": {"electron_barrier_eV": "The substrate's conduction edge less the Fermi level.", "hole_barrier_eV": "The Fermi level less the substrate's valence edge.", "work_of_separation_J_per_m2": "The energy to part the interface into two relaxed slabs, with the film still strained.", "shortest_distance_across_A": "The shortest distance between an atom of the substrate and one of the film.", "interface_dipole_eV": "How far joining raises the film's levels against the substrate's, from where a common vacuum level puts them."}, "search": ["the learned potential PET-MAD, with D3's dispersion, relaxed 32 placings of 2 pairs of endings, and has a work of separation of 2.79 J/m² for this one", "BaTe₃ ends, before relaxing and in one cell of its face, in Te₂, Te at 1.7 Å, Ba₂ at 2.2 Å, Te at 2.7 Å (the cut goes through a plane of Te₄, and leaves it partly filled, with Te₂)", "YMg ends, before relaxing and in one cell of its face, in Y, Mg at 1.9 Å"], "other_endings": ["in the same DFT with YMg ending in Mg, Y at 1.9 Å, which ranks 0.94 J/m² behind: electron barrier 0.43 eV, hole barrier 0.95 eV, dipole −1.61 eV and work of separation 1.83 J/m², with a bare work function of 3.56 eV for YMg and Mg–Te nearest across (its joined cell's furthest atom, of Te, moved 2.77 Å; less sure, for a rearranged joined cell and the start of a reaction or of mixing)"], "bonding": "shortest distance across 2.97 Å (Y–Te, the film's atom first); contacts within 1.17 times their covalent radii and 0.7 Å of both atoms' shortest: Y–Te 18.9 per nm² at 2.97–3.35 Å", "structure": {"cell_A": [[7.971, 7.971, 0.0], [-7.971, 7.971, 0.0], [0.0, 0.0, 51.2]], "symbols": "Te Te Te Ba Ba Te Te Te Te Te Te Ba Ba Te Te Te Te Te Te Ba Ba Te Te Te Te Te Te Ba Ba Te Te Te Te Te Te Ba Ba Te Te Te Te Te Te Ba Ba Te Te Te Te Te Te Ba Ba Te Te Te Te Te Te Ba Ba Te Te Te Te Te Te Ba Ba Te Te Te Te Te Te Ba Ba Te Te Te Mg Y Mg Y Mg Y Mg Y Mg Y Mg Y Mg Y Mg Y Mg Y Mg Y Mg Y Mg Y Mg Y Mg Y Mg Y Mg Y Mg Y Mg Y Mg Y Mg Y Mg Y Mg Y Mg Y Mg Y Mg Y Mg Y Mg Y Mg Y Mg Y Mg Y Mg Y Mg Y Mg Y Mg Y Mg Y Mg Y", "substrate_atoms": 80, "positions_from_the_learned_potential_A": [[1.58, 5.58, 6.88], [-1.6, 10.37, 6.88], [-0.01, 3.99, 8.53], [-0.0, 0.02, 8.97], [3.98, 4.0, 8.97], [-3.98, 7.98, 9.74], [-5.66, 9.65, 11.23], [5.65, 6.31, 11.23], [1.64, 5.63, 11.27], [-1.65, 10.32, 11.27], [-0.0, 3.99, 12.9], [0.0, 0.0, 13.44], [3.99, 3.99, 13.44], [-3.99, 7.97, 13.97], [-5.59, 9.57, 15.63], [5.59, 6.37, 15.63], [1.6, 5.59, 15.66], [-1.6, 10.36, 15.66], [-0.0, 3.99, 17.32], [0.0, 0.0, 17.86], [3.99, 3.99, 17.86], [-3.99, 7.97, 18.4], [-5.59, 9.57, 20.06], [5.59, 6.37, 20.06], [1.6, 5.59, 20.09], [-1.6, 10.36, 20.09], [-0.0, 3.99, 21.75], [0.0, 0.0, 22.29], [3.99, 3.99, 22.29], [-3.99, 7.97, 22.83], [-5.63, 9.56, 24.55], [5.61, 6.37, 24.56], [1.67, 5.75, 24.58], [-1.7, 10.18, 24.45], [0.04, 3.98, 26.06], [-0.01, 15.93, 26.58], [-3.95, 11.91, 26.39], [-2.42, 10.26, 29.05], [0.17, 2.35, 29.35], [0.18, 13.45, 29.25], [1.58, 13.55, 6.88], [-1.6, 2.4, 6.88], [-0.01, 11.96, 8.53], [-0.0, 7.99, 8.97], [-4.0, 4.0, 8.97], [3.99, 7.98, 9.74], [2.31, 9.65, 11.23], [-2.32, 6.31, 11.23], [1.64, 13.6, 11.27], [-1.65, 2.35, 11.27], [-0.0, 11.96, 12.9], [-0.0, 7.97, 13.44], [3.99, 11.96, 13.44], [3.99, 7.97, 13.97], [2.38, 9.57, 15.63], [-2.38, 6.37, 15.63], [1.6, 13.56, 15.66], [-1.6, 2.38, 15.66], [-0.0, 11.96, 17.32], [-0.0, 7.97, 17.86], [3.99, 11.96, 17.86], [3.99, 7.97, 18.4], [2.38, 9.57, 20.06], [-2.38, 6.37, 20.06], [1.6, 13.56, 20.09], [-1.6, 2.38, 20.09], [-0.0, 11.96, 21.75], [-0.0, 7.97, 22.29], [3.99, 11.96, 22.29], [3.99, 7.97, 22.83], [2.34, 9.56, 24.56], [-2.36, 6.37, 24.56], [1.67, 13.65, 24.59], [-1.7, 2.26, 24.58], [-0.07, 11.9, 26.03], [-0.08, 8.03, 26.65], [3.98, 11.95, 26.45], [2.79, 5.45, 29.2], [2.76, 10.32, 29.24], [-2.48, 5.46, 29.22], [5.48, 7.88, 44.32], [2.82, 7.88, 42.34], [5.48, 7.89, 40.4], [2.82, 7.89, 38.5], [5.48, 7.89, 36.57], [2.81, 7.88, 34.68], [5.46, 7.87, 32.74], [2.81, 7.87, 30.99], [0.17, 2.57, 44.32], [-2.49, 2.57, 42.34], [0.17, 2.57, 40.4], [-2.49, 2.57, 38.5], [0.16, 2.57, 36.57], [-2.49, 2.55, 34.65], [0.19, 2.64, 32.83], [-2.52, 2.55, 30.82], [2.82, 5.23, 44.32], [0.16, 5.23, 42.34], [2.82, 5.23, 40.4], [0.16, 5.23, 38.5], [2.82, 5.23, 36.57], [0.16, 5.25, 34.67], [2.82, 5.16, 32.87], [0.17, 5.25, 30.82], [0.17, 13.2, 44.32], [-2.49, 13.2, 42.34], [0.17, 13.2, 40.4], [-2.49, 13.2, 38.5], [0.16, 13.2, 36.57], [-2.5, 13.23, 34.68], [0.16, 13.13, 32.89], [-2.49, 13.2, 30.8], [-5.15, 7.88, 44.32], [-7.81, 7.88, 42.34], [-5.15, 7.89, 40.4], [-7.81, 7.89, 38.5], [-5.15, 7.89, 36.57], [-7.81, 7.89, 34.69], [-5.13, 7.9, 32.76], [-7.8, 7.86, 31.07], [-2.49, 10.54, 44.32], [-5.15, 10.54, 42.34], [-2.49, 10.54, 40.4], [-5.15, 10.54, 38.5], [-2.49, 10.54, 36.57], [-5.16, 10.52, 34.68], [-2.5, 10.6, 32.9], [-5.07, 10.51, 30.79], [2.82, 10.54, 44.32], [0.16, 10.54, 42.34], [2.82, 10.54, 40.4], [0.16, 10.54, 38.5], [2.82, 10.54, 36.57], [0.17, 10.51, 34.68], [2.8, 10.6, 32.85], [0.12, 10.54, 30.83], [-2.49, 5.23, 44.32], [-5.15, 5.23, 42.34], [-2.49, 5.23, 40.4], [-5.15, 5.23, 38.5], [-2.49, 5.23, 36.57], [-5.15, 5.25, 34.67], [-2.49, 5.18, 32.85], [-5.15, 5.27, 30.84], [0.17, 7.88, 44.32], [-2.49, 7.88, 42.34], [0.17, 7.89, 40.4], [-2.49, 7.89, 38.5], [0.16, 7.89, 36.57], [-2.49, 7.88, 34.69], [0.16, 7.89, 32.74], [-2.49, 7.92, 30.97]], "relaxed_positions_A": [[1.58, 5.58, 6.88], [-1.6, 10.37, 6.88], [-0.01, 3.99, 8.53], [-0.0, 0.02, 8.97], [3.98, 4.0, 8.97], [-3.98, 7.98, 9.74], [-5.66, 9.65, 11.23], [5.65, 6.31, 11.23], [1.64, 5.63, 11.27], [-1.65, 10.32, 11.27], [0.0, 3.99, 12.9], [0.0, 0.0, 13.44], [3.99, 3.99, 13.44], [-3.99, 7.97, 13.97], [-5.59, 9.57, 15.63], [5.59, 6.37, 15.63], [1.6, 5.59, 15.66], [-1.6, 10.36, 15.66], [0.0, 3.99, 17.32], [0.0, 0.0, 17.86], [3.99, 3.99, 17.86], [-3.99, 7.97, 18.4], [-5.59, 9.57, 20.06], [5.59, 6.37, 20.06], [1.6, 5.59, 20.09], [-1.6, 10.36, 20.09], [0.0, 3.99, 21.75], [0.0, 0.0, 22.29], [3.99, 3.99, 22.29], [-3.99, 7.97, 22.83], [-5.55, 9.52, 24.54], [5.65, 6.33, 24.43], [1.69, 5.64, 24.55], [-1.56, 10.14, 24.59], [0.19, 3.99, 26.18], [0.09, 15.67, 26.51], [-3.81, 11.83, 26.46], [-2.71, 10.41, 29.51], [0.07, 2.31, 29.3], [0.12, 13.41, 29.46], [1.58, 13.55, 6.88], [-1.6, 2.4, 6.88], [-0.01, 11.96, 8.53], [-0.0, 7.99, 8.97], [-4.0, 4.0, 8.97], [3.99, 7.98, 9.74], [2.31, 9.65, 11.23], [-2.32, 6.31, 11.23], [1.64, 13.6, 11.27], [-1.65, 2.35, 11.27], [0.0, 11.96, 12.9], [0.0, 7.97, 13.44], [3.99, 11.96, 13.44], [3.99, 7.97, 13.97], [2.38, 9.57, 15.63], [-2.38, 6.37, 15.63], [1.6, 13.56, 15.66], [-1.6, 2.38, 15.66], [0.0, 11.96, 17.32], [0.0, 7.97, 17.86], [3.99, 11.96, 17.86], [3.99, 7.97, 18.4], [2.38, 9.57, 20.06], [-2.38, 6.37, 20.06], [1.6, 13.56, 20.09], [-1.6, 2.38, 20.09], [0.0, 11.96, 21.75], [0.0, 7.97, 22.29], [3.99, 11.96, 22.29], [3.99, 7.97, 22.83], [2.33, 9.47, 24.53], [-2.45, 6.32, 24.49], [1.48, 13.58, 24.28], [-1.66, 2.36, 24.85], [-0.18, 11.27, 26.75], [-0.13, 7.76, 26.73], [3.53, 12.05, 26.41], [2.67, 5.42, 29.24], [2.81, 10.4, 29.41], [-2.56, 5.44, 29.19], [5.4, 7.89, 44.33], [2.74, 7.89, 42.36], [5.4, 7.89, 40.42], [2.74, 7.89, 38.51], [5.4, 7.89, 36.58], [2.73, 7.9, 34.69], [5.37, 7.9, 32.76], [2.74, 7.87, 30.99], [0.08, 2.57, 44.33], [-2.57, 2.57, 42.36], [0.08, 2.58, 40.42], [-2.58, 2.58, 38.51], [0.08, 2.58, 36.58], [-2.6, 2.55, 34.67], [0.06, 2.63, 32.96], [-2.52, 2.54, 30.88], [2.74, 5.23, 44.33], [0.08, 5.23, 42.36], [2.74, 5.23, 40.42], [0.08, 5.23, 38.51], [2.74, 5.23, 36.58], [0.09, 5.28, 34.66], [2.73, 5.21, 32.89], [0.05, 5.26, 30.83], [0.08, 13.2, 44.33], [-2.57, 13.2, 42.36], [0.08, 13.2, 40.42], [-2.58, 13.2, 38.51], [0.08, 13.2, 36.58], [-2.57, 13.22, 34.65], [0.09, 13.13, 32.83], [-2.62, 13.27, 30.86], [-5.23, 7.89, 44.33], [-7.89, 7.89, 42.36], [-5.23, 7.89, 40.42], [-7.89, 7.89, 38.51], [-5.23, 7.89, 36.58], [-7.89, 7.87, 34.71], [-5.21, 7.89, 32.79], [-7.88, 7.91, 31.15], [-2.57, 10.54, 44.33], [-5.23, 10.54, 42.36], [-2.57, 10.55, 40.42], [-5.23, 10.55, 38.51], [-2.58, 10.55, 36.58], [-5.22, 10.53, 34.68], [-2.57, 10.57, 32.81], [-5.34, 10.52, 30.94], [2.74, 10.54, 44.33], [0.08, 10.54, 42.36], [2.74, 10.55, 40.42], [0.08, 10.55, 38.51], [2.74, 10.55, 36.58], [0.08, 10.51, 34.63], [2.72, 10.57, 32.82], [0.07, 10.49, 30.7], [-2.57, 5.23, 44.33], [-5.23, 5.23, 42.36], [-2.57, 5.23, 40.42], [-5.23, 5.23, 38.51], [-2.58, 5.23, 36.58], [-5.24, 5.24, 34.66], [-2.55, 5.19, 32.92], [-5.17, 5.29, 30.9], [0.08, 7.89, 44.33], [-2.57, 7.89, 42.36], [0.08, 7.89, 40.42], [-2.58, 7.89, 38.51], [0.08, 7.89, 36.58], [-2.56, 7.9, 34.69], [0.08, 7.91, 32.7], [-2.6, 7.85, 31.01]], "largest_force_eV_per_A": 0.024}, "notes_on_the_results": {"warnings": ["BaTe₃'s bare levels, and so the dipole, are those of its partly filled plane, and may be far from a real surface's. So may the line-up, where the crystals hardly bond.", "The joined cell has rearranged, moving an atom of Te in BaTe₃ by 3.6 Å, and another search could end elsewhere.", "The crystals have begun to react or mix, and the values include that. These atoms have lost at least half of their shortest bonds to their own crystal, and are bonded to the other: 4 Te of BaTe₃ (from Te to Y)."]}, "run_times": ["structure search with the learned potential PET-MAD and D3 (152 atoms): 269 s on 16 vCPUs (AMD EPYC).", "r²SCAN+rVV10 potentials and edges of a bulk crystal in our DFT code (8 atoms): 6 s on 16 vCPUs (AMD EPYC).", "HSE06 band edges of a bulk crystal in our DFT code (8 atoms): 32 s on 16 vCPUs (Intel Xeon).", "r²SCAN+rVV10 relaxation of a slab in our DFT code, 5 runs (72 to 152 atoms): 36 to 861 s each on 16 vCPUs (AMD EPYC).", "r²SCAN+rVV10 single point of a slab in our DFT code, 2 runs (152 atoms): 315 to 951 s each on 60 vCPUs (Intel Xeon).", "r²SCAN+rVV10 single point of a slab in our DFT code, 3 runs (72 to 80 atoms): 34 to 257 s each on 16 vCPUs (AMD EPYC, Intel Xeon)."]}